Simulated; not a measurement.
{"formula": "RaTc2O8", "space_group": "C2/m", "property": "band gap", "method": {"name": "HSE06, without phonons or spin–orbit coupling, but for the values that name the coupling", "program": "dft"}, "notes": ["HSE06's band edges were sought on its k-mesh, at points where the ground state's bands lie at or near their edges, and where its own levels pointed to a narrower gap. So a place that symmetry doesn't fix is usually taken from those bands, and is only rough.", "The change that spin–orbit coupling makes to the gap is from HSE06 made self-consistent with it.", "Coordinates of k are in the reciprocal axes of the conventional cell.", "The remaining notes are on the crystal's structure and ground state.", "Nearly all the compounds of Ra from which the hull is built are copies of like elements' compounds, so a missing competing phase is likelier than usual."], "values": {"band_gap_eV": 4.65, "gap_type": "indirect", "valence_top_at": "zone-boundary point k = (0.5, 0.5, −0.5)", "conduction_bottom_at": "zone-boundary point k = (0.5, 0.5, 0)", "least_direct_gap_eV": 4.79, "least_direct_gap_at": "near k = (0.51, 0.58, −0.18)", "band_gap_with_spin_orbit_eV": 4.65, "least_direct_gap_with_spin_orbit_eV": 4.79}, "structure": {"cell": {"a": 7.468, "b": 7.812, "c": 7.496, "beta": 120.54}, "sites": [["Ra", "2a", 0, 0, 0], ["Tc", "4i", 0.3858, 0, 0.695], ["O", "4i", 0.1889, 0, 0.7463], ["O", "4i", 0.2826, 0, 0.4316], ["O", "8j", 0.0385, 0.3226, 0.8083]], "relaxed_in": "r²SCAN", "starting_structure": "a guess, made by putting other elements into another crystal's structure, with its cell estimated from like compounds, by learned potentials and a fit to DFT's volumes"}, "ground_state": {"method": "r²SCAN", "program": "dft", "energy_above_hull_meV_per_atom": 0, "band_gap_eV": 3.62, "band_gap_with_spin_orbit_eV": 3.62, "magnetic_order": "none"}, "notes_on_the_results": {"on_the_method": {"known_error": "In our tests on 35 oxides of early transition metals to which it gave over 4 eV, HSE06's gap was always wider than the measured one, mostly an edge of absorption, by 1.0 eV on average."}}, "run_times": {"this_property": ["HSE06 single point with band energies, 2 runs (11 atoms): 13 s (3×3×3 k-mesh, bands at 3 k-points) and 17 s (45 k-points, bands at 8 k-points) on 16 vCPUs (Intel Xeon).", "HSE06+SOC single point with band energies (11 atoms, 3×3×3 k-mesh, bands at 3 k-points): 3.4 min on 32 vCPUs (Intel Xeon).", "Together these used 2.0 vCPU-hours."]}}